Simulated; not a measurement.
{"property": "ideal tensile strength", "host": "TiN", "host_structure": "rock-salt", "load": "tension along [1 0 0]", "guest": "Ta on 1 of 8 Ti sites", "cell": "Ti7TaN8", "series": ["The ideal strength of rock-salt TiN in tension along [1 0 0], with a guest on 1 of 8 Ti sites", "The ideal strength of rock-salt TiN in tension along [1 0 0], by its share of Ta on Ti sites"], "definition": "The crystal is stretched along [1 0 0], which is z, with its atoms and the other five stresses relaxed. The x axis is along [0 1 0]. The guests form an ordered, neutral superlattice, whether or not so much would dissolve. Its planes of guests can set the peak, so a random solution's strength may be quite different. The ideal strength is the first peak of the true stress against the engineering strain, along a path that keeps the cell's periodicity and the symmetry that the load leaves. It is an upper bound for a crystal with no defects, and real ones usually fail far below it.", "method": "r²SCAN, PBEsol and RPBE each relaxed the crystal and followed its own path, in VASP 6.6.1 (a patched build), in a cell of 16 atoms with 729 k-points and Methfessel–Paxton smearing of 0.2 eV. All values are from plane waves to 600 eV and the PAW datasets Ti_sv_GW, Ta_sv_GW and N_GW_new. Stresses were corrected for the basis's Pulay stress. An optimiser of ours relaxed whatever the load's symmetry leaves free, until what was left should change the stress by about 1% or 0.02 GPa, though a point, even the peak, can be some 6% high where the crystal is about to give way. The highest point was then nudged, within that symmetry, and relaxed again more tightly. A fall of under 2% or 0.12 GPa isn't counted as a peak. The peak is the highest calculated point, so its strain can be off by half a step, and its stress can be about 2% low. The runs had no spin, and at the highest stress a start from parallel moments found no lower state. With no load, the cell was also relaxed from a shake, which found nothing over 0.015 eV lower. The pure host that it's compared with was followed in the same supercell, with only the symmetry of the guest's site, so that it too can give way by a soft phonon that those allow. The pure host's path, on its own usual k-mesh, was tested near its highest stress, and further back if it was unstable there. The test took the phonons by finite displacements (Phonopy), at the 16 wavevectors of a supercell of 32 atoms with 216 k-points, and long waves in every direction from the elastic constants under that stress. It misses instabilities at other wavevectors, and any that has healed by that strain. Wavevectors are in the conventional cell's reciprocal vectors. There is no spin–orbit coupling, zero-point motion or temperature.", "known_errors": "Values of this sort haven't been checked against measurements. In a sample of cases, a finer k-mesh with less smearing moved most peaks by under 1%, but several metals' by up to 7%. Where a curve pauses, the mesh can also decide whether that pause counts as the first peak, and so change the value severalfold. Single points in a second code, our DFT code, on the same structures gave most peak stresses within 2%, and all over 1 GPa within 6%. A metal's first slope is less certain than its peak. In tests of a metal with a guest, the finer mesh moved changes from the pure host of under 20% by up to 2 percentage points, so a smaller change means little.", "peak_stress_GPa": {"r2SCAN": 33.8, "PBEsol": 35.2, "RPBE": 28.2}, "strain_at_the_peak_percent": {"r2SCAN": 12.5, "PBEsol": 12.5, "RPBE": 12.5}, "how_the_path_ends": {"r2SCAN, PBEsol and RPBE": "The stress passes through a smooth peak."}, "earlier_instability": "Whether a distortion that the path forbids sets in earlier wasn't tested. In r²SCAN, in the pure host, the path becomes unstable at about 7.6% strain and 28.1 GPa, which is 83% of its highest stress of 34.1 in its own cell, by a soft phonon at q = (0.5, 0, -0.5). So the guest's cell may not reach its peak either.", "pure_host_peak_stress_on_the_same_k_points_GPa": {"r2SCAN": 34.0, "PBEsol": 35.5, "RPBE": 28.3}, "agreement_on_the_change": "Every method is within 2 percentage points of zero.", "unstrained_crystal": {"space_group": "Fm-3m (225)", "conventional_cell_to_which_the_indices_refer_as_a_mean_over_the_supercell": {"r2SCAN": {"a_ang": 4.256}, "PBEsol": {"a_ang": 4.229}, "RPBE": {"a_ang": 4.297}}, "volume_that_the_guest_adds_good_to_about_1_r2SCAN_ang3": 2.7, "structure_r2SCAN": {"cell_ang": [[4.256, 4.256, 0.0], [-4.256, 0.0, 4.256], [0.0, -4.256, 4.256]], "atoms_ang": ["N 2.128 2.128 2.128", "Ti 2.128 0.000 2.128", "N 0.000 -2.112 4.256", "Ti 0.000 2.128 2.128", "N -2.112 0.000 4.256", "Ti -2.128 -2.128 4.256", "N 0.000 0.000 6.368", "Ti 2.128 2.128 0.000", "N 0.000 0.000 2.144", "Ti 0.000 -2.128 2.128", "N 2.112 0.000 4.256", "Ti -2.128 0.000 2.128", "N 0.000 2.112 4.256", "Ti 0.000 0.000 4.256", "N -2.128 -2.128 6.384", "Ta 0.000 0.000 0.000"]}}, "path_r2SCAN": {"columns": ["strain_percent", "stress_GPa", "energy_meV_per_atom", "volume_change_percent", "strain_along_x_percent", "strain_along_y_percent", "the_Ti–N_bond_that_stretches_most_ang"], "rows": ["0.0 | 0.02 | 0.0 | 0.0 | 0.0 | 0.0 | 2.112", "1.0 | 5.4 | 1.6 | 0.6 | -0.2 | -0.2 | 2.138", "2.5 | 12.6 | 9.8 | 1.6 | -0.4 | -0.4 | 2.177", "5.0 | 21.9 | 35.9 | 3.3 | -0.8 | -0.8 | 2.243", "7.5 | 28.6 | 73.6 | 5.1 | -1.1 | -1.1 | 2.31", "10.0 | 32.5 | 118.8 | 6.8 | -1.5 | -1.5 | 2.381", "12.5 | 33.8 | 167.5 | 8.5 | -1.8 | -1.8 | 2.457", "15.0 | 33.5 | 216.4 | 10.1 | -2.2 | -2.2 | 2.532", "17.5 | 32.3 | 263.7 | 11.7 | -2.5 | -2.5 | 2.617"]}, "path_PBEsol_strain_percent_and_stress_GPa": "0.0 0.01; 1.0 5.73; 2.5 13.3; 5.0 23.3; 7.5 30.2; 10.0 34.0; 12.5 35.2; 15.0 34.8; 17.5 33.6", "path_RPBE_strain_percent_and_stress_GPa": "0.0 0.0; 1.0 4.7; 2.5 11.0; 5.0 19.1; 7.5 24.7; 10.0 27.5; 12.5 28.2; 15.0 27.6", "at_the_highest_stress_r2SCAN": {"space_group": "I4/mmm (139)", "stresses_xx_yy_zz_yz_xz_xy_GPa_tension_positive": [0.0, 0.0, 33.8, 0.0, 0.0, 0.0], "bonds_in_the_cell_with_their_lengths_unstrained_and_here_ang": ["2 Ti–N: 2.11 to 2.46", "12 Ti–N: 2.13 to 2.39", "2 Ta–N: 2.14 to 2.33", "4 Ta–N: 2.14 to 2.11", "24 Ti–N: 2.13 to 2.09", "4 Ti–N: 2.11 to 2.07"], "structure": {"cell_ang": [[4.179, 4.179, 0.0], [-4.179, 0.0, 4.788], [0.0, -4.179, 4.788]], "atoms_ang": ["N 2.090 2.090 2.394", "Ti 2.090 0.000 2.394", "N 0.000 -2.069 4.788", "Ti 0.000 2.090 2.394", "N -2.069 0.000 4.788", "Ti -2.090 -2.090 4.788", "N 0.000 0.000 7.245", "Ti 2.090 2.090 0.000", "N 0.000 0.000 2.331", "Ti 0.000 -2.090 2.394", "N 2.069 0.000 4.788", "Ti -2.090 0.000 2.394", "N 0.000 2.069 4.788", "Ti 0.000 0.000 4.788", "N -2.090 -2.090 7.182", "Ta 0.000 0.000 0.000"]}}, "run_times": ["r²SCAN relaxation of the crystal, in VASP, 2 runs (2 atoms): 29 to 165 s each on 16 vCPUs (AMD EPYC).", "r²SCAN relaxations of the crystal with its guest, in VASP (16 atoms): 1,704 s on 32 vCPUs (Intel Xeon).", "r²SCAN relaxations along the path, in VASP, 8 runs (16 atoms): 751 to 2,646 s each on 32 vCPUs (AMD EPYC, Intel Xeon).", "r²SCAN relaxations along the path, in VASP (2 atoms): 440 s on 16 vCPUs (AMD EPYC).", "r²SCAN phonons and stiffness of the unstrained crystal, in VASP (32 atoms): 1,745 s on 32 vCPUs (AMD EPYC).", "r²SCAN phonons and stiffness of the strained crystal, in VASP, 3 runs (32 atoms): 2,077 to 3,383 s each on 32 vCPUs (AMD EPYC, Intel Xeon).", "r²SCAN relaxation of the crystal, in VASP (16 atoms): 122 s on 32 vCPUs (AMD EPYC).", "r²SCAN single point at the peak, and a trial of moments, in VASP (16 atoms): 1,029 s on 32 vCPUs (AMD EPYC).", "PBEsol relaxation of the crystal, in VASP, 2 runs (16 atoms): 198 to 369 s each on 32 vCPUs (AMD EPYC).", "PBEsol relaxations along the path, in VASP, 5 runs (16 atoms): 734 to 1,415 s each on 32 vCPUs (AMD EPYC, Intel Xeon).", "RPBE relaxation of the crystal, in VASP, 2 runs (16 atoms): 113 to 356 s each on 32 vCPUs (AMD EPYC).", "RPBE relaxations along the path, in VASP, 5 runs (16 atoms): 562 to 1,544 s each on 32 vCPUs (AMD EPYC, Intel Xeon)."]}